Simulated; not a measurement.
{"formula": "Fr5AuO2Te", "space_group": "P4/mmm", "property": "relaxed structure and formation energy", "method": {"name": "r²SCAN+rVV10", "program": "dft", "known_error": "On compounds with a large volume per atom in our tests, it missed measured formation enthalpies by 0.06 eV per atom and volumes by 1.7% on average."}, "notes": ["A learned potential took the relaxation's first steps, and DFT finished it. No distortion of lower symmetry was looked for, except any that an order of spins or orbitals brings, so the crystal may be unstable against one.", "The values with spin–orbit coupling rest on a further run, with no atom moved. All the others leave it out.", "The hull is built from a list of measured and predicted phases of these elements, in the same method. Most of those were relaxed by a learned potential and then loosely by DFT, which in a few left the potential's cell as it was.", "A label such as Fr1 counts that element's sites, in the structure's order.", "Our list of phases has no other structure of this formula, so none was compared.", "Nearly all the compounds of Fr from which the hull is built are copies of like elements' compounds, so a missing competing phase is likelier than usual.", "Francium has no stable isotope, so this crystal is radioactive.", "Without spin–orbit coupling, a narrow gap in r²SCAN+rVV10 of a compound of Sb, Te, Hg or Tl can be too wide as well as too narrow."], "structure": {"cell": {"a": 6.053, "c": 9.849}, "sites": [["Fr", "1a", 0, 0, 0], ["Fr", "4i", 0, 0.5, 0.2722], ["Au", "1b", 0, 0, 0.5], ["O", "2g", 0, 0, 0.2966], ["Te", "1c", 0.5, 0.5, 0]], "relaxed_in": "r²SCAN+rVV10", "before_relaxation": {"source": "a guess, made by putting other elements into another crystal's structure, with its cell estimated from like compounds, by learned potentials and a fit to DFT's volumes", "space_group": "P4/mmm", "cell": {"a": 6.12, "c": 9.99}, "sites": [["Fr", "1a", 0, 0, 0], ["Fr", "4i", 0, 0.5, 0.2708], ["Au", "1b", 0, 0, 0.5], ["O", "2g", 0, 0, 0.2936], ["Te", "1c", 0.5, 0.5, 0]]}}, "values": {"formation_energy_eV_per_atom": -1.129, "energy_above_hull_meV_per_atom": 0, "band_gap_eV": 0.85, "gap_is_direct": false, "least_direct_gap_eV": 0.88, "density_g_per_cm3": 6.77, "volume_Å3_per_atom": 40.1, "magnetic_order": "none", "formation_energy_with_spin_orbit_eV_per_atom": -1.137, "band_gap_with_spin_orbit_eV": 0.8, "least_direct_gap_with_spin_orbit_eV": 0.83, "dimensions_of_bonding": 3, "is_polar": false, "nearest_neighbours_Å": {"Au–O": 2.0, "Fr–O": 2.92, "Fr–Te": 4.04}, "neighbours": {"Fr1": "2 O at 2.92 Å (180° apart), 8 Fr at 4.04 Å and 4 Te at 4.28 Å [FrO₂Te₄ octahedron, uneven bonds]", "Fr2": "2 O at 3.04 Å (171° apart), 2 Au at 3.77 Å, 2 Fr at 4.04 Å and 2 Te at 4.04 Å", "Au": "2 O at 2.00 Å (180° apart)", "O": "1 Au at 2.00 Å and 5 Fr (1 at 2.92 and 4 at 3.04 Å) [OAuFr₅ octahedron, angles 85 to 95°]", "Te": "12 Fr (8 at 4.04 and 4 at 4.28 Å) [TeFr₁₂ cuboctahedron]"}, "lowest_mixture_of_other_formulas": [{"formula": "Fr3AuO2", "space_group": "P2_1/c", "share_of_atoms": 0.667, "formation_energy_eV_per_atom": -1.103, "structure_is_by_analogy": true}, {"formula": "Fr2Te", "space_group": "Pnma", "share_of_atoms": 0.333, "formation_energy_eV_per_atom": -1.177, "structure_is_by_analogy": true}], "energy_above_that_mixture_meV_per_atom": -1}, "notes_on_the_results": {"notes": ["The formation energy is relative to bcc Fr (a calculated form, as the solid has never been made), fcc Au, O₂ molecules and trigonal Te.", "The relaxed crystal is itself among the listed phases, one built by analogy with a form of Cs₅AuO₂Te.", "No moments survive from a start with parallel spins.", "The band gap is indirect, from Z to Γ. The least direct gap lies at Γ."]}, "run_times": {"relaxation_and_ground_state": ["The learned potential PET-MAD, first guess at the structure, which DFT may not use (9 atoms): 11 s on 4 vCPUs (Intel Xeon).", "r²SCAN+rVV10 single point, 3 runs (9 atoms): from 34 s (36 k-points) to 81 s (36 k-points, spin-polarised) on 4 vCPUs (Intel Xeon), summing to 3.1 min.", "r²SCAN+rVV10 relaxation, 2 runs (9 atoms): 18 s (100 k-points, 2 steps) and 34 s (75 k-points, 6 steps) on 16 vCPUs (AMD EPYC).", "r²SCAN+rVV10 single point with band energies (9 atoms, 64 k-points, bands at 56 k-points): 13 s on 16 vCPUs (AMD EPYC).", "r²SCAN+rVV10 single point with band energies (9 atoms, 64 k-points, bands at 14 k-points): 56 s on 4 vCPUs (Intel Xeon).", "r²SCAN+rVV10+SOC single point with band energies (9 atoms, 36 k-points, bands at 10 k-points): 42 s on 16 vCPUs (AMD EPYC).", "Together these used 45 vCPU-minutes."]}}